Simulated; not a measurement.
{"property": "binding of a point defect to a dislocation", "host": "Ru", "host_structure": "hcp", "dislocation": "prismatic ⟨a⟩ edge dislocation", "burgers_vector": "1/3⟨11-20⟩, 2.69 Å long", "line": "[0001]", "glide_plane": "{1-100}", "defect": "interstitial S", "series": ["Interstitials at the prismatic ⟨a⟩ edge dislocation in Ru, by defect", "Interstitial S at the dislocations of Ru, by dislocation", "Interstitial S at the prismatic ⟨a⟩ edge dislocation in hcp elements, by host"], "definition": "The defect's energy in the perfect crystal less that at its best place found at the core, each over the same cell without it, so that a positive value means attraction. The defect is defined by the atoms added and removed, and may take any shape.", "cell": "A periodic cell of 648 atoms, 8.5 Å long along the line, has two straight dislocations of opposite sign. Each lies 21 Å from the nearest other, and the cell was strained to cancel its mean normal stresses across the line, which leaves shear stresses of up to 0.3 GPa. Like dislocations repeat every 37 Å on a glide plane, which makes a split or spread core narrower than a lone one. One dislocation takes the defect.", "method": "Plane-wave PAW DFT in our DFT code, at 0 K, with no vibrations or spin–orbit coupling. Every run has a cutoff of 330 eV (the middle of its fade, and below the program's default for many elements), with our DFT code's larger frozen core for Ru, and Gaussian smearing of 0.25 eV. PBEsol relaxed the structures, at its own lattice. The values in r²SCAN and RPBE are single points on those, scaled to each one's own volume. Each supercell's energy follows our DFT code's search for lower electronic states, magnetic ones included. The reference is a perfect supercell of 256 atoms with the same length along the line. Forces are under 0.02 eV/Å, with the atoms over 11 Å across the line from the defect held, on a 1×1×2 k-mesh that is shifted by a quarter step. Half-shifted meshes of 2×2×7 and 3×3×7 in the two cells, run from the same moments with no new search, change PBEsol's binding by +0.11 eV, which is added to each method's value. They also decide between places within 0.08 eV.", "search": "At the core the learned potential PET-MAD made 72 relaxations, from unlike hollows and other places and from random leaps. DFT relaxed 1 structures: the lowest of those. The perfect crystal was searched likewise, with 2 in DFT.", "known_errors": "This kind of calculation narrowly missed its check against measurements. r²SCAN gave 9 of 13 bindings within a factor of 1.5 (median error 18%), while H in Al, N in Fe, O in Ta and Ag in Al were 36 to 70% too weak. Differences between like cases had 13 of 16 signs right, but a median error of 53%, where 50% was allowed. That covers only the hosts Al, Fe, Ni, Cu, Ag, Ta and W. In a test with embedded-atom potentials, this cell bound a vacancy 27% more strongly in Mg and 57% more strongly in Zr than a cell over twice as wide. In 5 DFT repeats, a line at least half as long again changed the binding by 0.015 eV (3%) on average. In 11 random cases, a search twice as wide and from another seed changed none by over 0.03 eV (3%). On nine bindings in Al, Cu, Mo and W, eight of them in smaller cells, r²SCAN in VASP differed by 0.012 eV (2%) on average, and by at most 0.035 eV (9%). On 27 in Al, Nb and Ta it differed by 0.029 eV (4%) on average, and most for Fe, whose moments differed too: by 0.12 eV (14%) in Ta, and by 0.23 eV in Nb, where our DFT code found no binding. In 58 tests of r²SCAN, PBEsol and RPBE on small cells, these settings gave forces within 0.5% of those at 600 eV with the default cores.", "binding_energy_eV": {"PBEsol": 5.03, "r²SCAN": 4.98, "RPBE": 4.57}, "agreement": "All find attraction. They span 0.46 eV, or 9% of their mean size.", "structures_in_PBEsol": {"about": "Of the main states. Atoms are given in Å from the guest, with z along the line, and at the core y normal to {1-100}. The crystal's nearest neighbours are 2.66 Å apart. An interstitial's clean site is the six nearest atoms of the clean cell. A Löwdin charge depends on its basis, and suits only a comparison of the two places.", "clean_core": {"atoms_unlike_the_crystal's_by_common_neighbour_analysis_in_4.25_ang_of_line": {"bcc": 1, "other": 9}}, "at_the_core": {"ang_from_the_core's_middle": 1.7, "side": "away from the extra half-plane (stretched)", "clean_site's_Voronoi_volume_percent_over_the_crystal's": 8.8, "nearest_atoms": "5 Ru at 2.18–2.44 Å", "host_atoms_that_moved_over_0.3_bonds": 1, "Lowdin_charge_e": 0.19, "moment_added_to_the_cell_muB": 0.0, "atoms": ["S 0.00 0.00 0.00", "Ru 0.00 0.00 -2.18", "Ru 1.97 0.53 0.84", "Ru -1.94 0.60 0.86", "Ru -1.17 -1.89 0.84", "Ru 1.30 -1.90 0.81", "Ru 0.03 2.63 0.76", "Ru 1.75 1.99 -1.40", "Ru 0.05 -2.65 -1.41", "Ru -0.33 -0.21 2.98", "Ru -1.72 2.04 -1.39", "Ru -3.37 -0.19 -1.38", "Ru 3.44 -0.22 -1.38", "Ru -2.46 -2.64 -1.37", "Ru 1.68 2.02 2.88", "Ru 2.56 -2.67 -1.38", "Ru -1.69 2.13 2.88"]}, "in_the_perfect_crystal": {"nearest_atoms": "6 Ru at 2.09–2.17 Å", "host_atoms_that_moved_over_0.3_bonds": 0, "Lowdin_charge_e": 0.46, "moment_added_to_the_cell_muB": 0.0, "atoms": ["S 0.00 0.00 0.00", "Ru -1.60 -0.93 -0.96", "Ru 0.01 1.85 -0.96", "Ru 1.61 -0.92 -0.96", "Ru -1.47 0.86 1.35", "Ru 0.01 -1.70 1.35", "Ru 1.48 0.85 1.34", "Ru -2.74 1.59 -0.88", "Ru 0.00 -3.16 -0.88", "Ru 2.74 1.58 -0.88", "Ru 0.01 -1.57 -3.00", "Ru -1.36 0.79 -3.00", "Ru 1.37 0.79 -3.00", "Ru -2.74 -1.58 1.29", "Ru 0.00 3.18 1.28", "Ru 2.75 -1.58 1.28", "Ru -1.36 -0.79 3.41", "Ru 0.00 1.58 3.41", "Ru 1.37 -0.79 3.41"]}}, "run_times": ["PBEsol relaxation of the host alone in the dipole's cell, with a search for lower electronic states, in our DFT code (648 atoms): 195 s on one H200.", "a search of a defect's sites and shapes, with the learned potential PET-MAD, 2 runs (256 to 648 atoms): 381 to 434 s each on 16 vCPUs (AMD EPYC, Intel Xeon).", "PBEsol relaxation of the defect in the dipole's cell, with a search for lower electronic states, in our DFT code (649 atoms): 188 s on one H100.", "PBEsol relaxation of the host after the guest has left, in the dipole's cell, with a search for lower electronic states, in our DFT code (648 atoms): 164 s on one H200.", "PBEsol single point of the host alone in the dipole's cell, on a finer mesh, in our DFT code (648 atoms): 81 s on one H200.", "PBEsol single point of the defect in the dipole's cell, on a finer mesh, in our DFT code (649 atoms): 76 s on one H200.", "r²SCAN single point of the defect in the dipole's cell, with a search for lower electronic states, in our DFT code (649 atoms): 268 s on one H200.", "r²SCAN single point of the host alone in the dipole's cell, with a search for lower electronic states, in our DFT code (648 atoms): 259 s on one H200.", "RPBE single point of the defect in the dipole's cell, with a search for lower electronic states, in our DFT code (649 atoms): 137 s on one H200.", "RPBE single point of the host alone in the dipole's cell, with a search for lower electronic states, in our DFT code (648 atoms): 136 s on one H200.", "PBEsol relaxation of the host alone in the perfect supercell, with a search for lower electronic states, in our DFT code (256 atoms): 602 s on 16 vCPUs (AMD EPYC).", "PBEsol relaxation of the defect in the perfect supercell, with a search for lower electronic states, in our DFT code, 2 runs (257 atoms): 886 to 1,344 s each on 16 vCPUs (AMD EPYC, Intel Xeon).", "PBEsol single point of the host alone in the perfect supercell, on a finer mesh, in our DFT code (256 atoms): 25 s on one H200.", "PBEsol single point of the defect in the perfect supercell, on a finer mesh, in our DFT code (257 atoms): 32 s on one H100.", "r²SCAN single point of the defect in the perfect supercell, with a search for lower electronic states, in our DFT code (257 atoms): 1,932 s on 16 vCPUs (AMD EPYC).", "r²SCAN single point of the host alone in the perfect supercell, with a search for lower electronic states, in our DFT code (256 atoms): 907 s on 16 vCPUs (AMD EPYC).", "RPBE single point of the defect in the perfect supercell, with a search for lower electronic states, in our DFT code (257 atoms): 935 s on 16 vCPUs (AMD EPYC).", "RPBE single point of the host alone in the perfect supercell, with a search for lower electronic states, in our DFT code (256 atoms): 582 s on 16 vCPUs (AMD EPYC)."]}